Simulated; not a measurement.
{"material": "Pm-3m PrCd(100) on P-4m2 AlInAs₂(001) [zincblende (100)]", "family": "metals on semiconductors and insulators", "design": {"substrate": "AlInAs2", "film": "PrCd", "fit": 1}, "method": "One abrupt interface between two stoichiometric slabs in vacuum, at 0 K, with the film strained to the substrate. Indices are on the axes of each space group's standard setting. Each crystal was relaxed beforehand in r²SCAN+rVV10 in VASP. The learned potential PET-MAD ranked its faces and endings, and with D3 chose the arrangement, and but for magnetic metals and some other magnets set the film's thinning and inner displacements and each slab's far face, which DFT holds as they are. r²SCAN+rVV10 in our DFT code (PAW, 480 eV, dipole correction) relaxed up to 6 Å on each side of the interface, and the same atoms of each slab alone, for up to three pairs of endings. The values are those of the pair with the highest work of separation less the cost of its two cuts, which is the potential's less what the bare slabs gain in DFT. Band edges are those of the unstrained bulk crystals in HSE06, plus any spin–orbit shift from r²SCAN in VASP, lined up by the atoms' potentials in each slab's middle, and followed to the interface along any field there.", "check_against_measurements": {"summary": "The barriers were compared with published measurements on 249 pairs, whatever face was measured and with a pair's two barriers related by its measured gap, and were 0.45 eV off for electrons and 0.53 for holes (root mean square), with the largest misses on wide gaps. Their differences between two substrates under one metal beat predicting none, though for electrons only narrowly without the gaps of over 5 eV, but those between two metals on one substrate didn't: they were 0.44 eV off against 0.38, though 70% of those measured at 0.2 eV or more had the right sign. The works were compared with those of 62 pairs, mostly from liquid drops on ceramics or glass and then raised by 28% (the median by which the solid metals' calculated surface energies exceed their liquids' measured surface tensions), and were 0.76 J/m² too high on average, most of all on nitrides, SiC and diamond, and their differences were worse than predicting none (1.04 against 0.54 J/m²). The dipole is unchecked. Where two metals' barriers were calculated to differ by 0.65 eV or more, the measured difference was typically a third of that, so a ranking of metals is the calculation's, and may not hold in real contacts. The 25 electron barriers that were calculated at 0.6 eV or less, with 1.5 eV or more for holes, were 0.5 eV too low on average. About a fifth of the library was added after this comparison: most of its magnets, ordered alloys and semimetals, every crystal of over 24 atoms, and those with Pr, Nd or a noble gas. Eleven electron barriers with those metals, seven of them Cr's, were then 0.77 eV off, or 0.43 without Cr on BN, which was 2.2 eV too low. Three more were stopped unfinished.", "properties": {"electron barrier": {"bar": "missed, with an error in a change of substrate of 0.63 eV, against a bar of 0.40 and 1.31 for predicting no change", "least_change_taken_as_resolved": "0.65 eV"}, "hole barrier": {"bar": "missed, with an error in a change of substrate of 0.80 eV, against a bar of 0.40 and 1.71 for predicting no change", "least_change_taken_as_resolved": "0.8 eV"}}, "failed": {"a barrier's change between two metals on one substrate": "an error of 0.44 eV, against a bar of 0.40 and 0.38 for predicting no change", "work of separation": "an error in a change of 1.04 J/m², against a bar of 0.45 and 0.54 for predicting no change"}}, "warnings": ["Under this face, AlInAs₂'s ordered cell has planes with unlike shares of In and Al, where a random alloy's are alike. So its bare levels and the values belong to this ordering and ending, and needn't be the alloy's.", "The 4f electrons of Pr are held in the core, as for a trivalent atom, by pslibrary's PAW files with an added f projector that was set by agreement with VASP.", "AlInAs₂ is a small ordered cell, which stands for a crystal whose mixed atoms are usually disordered. Its gap and band edges may differ from a random one's by a few tenths of an eV.", "Nothing tests how far the two crystals would react in time, or whether this interface could be grown. Other faces, endings or oxygen contents can give very different values."], "caution": "Some of these results are doubtful; see the notes after them.", "substrate": {"formula": "AlInAs2", "space_group": "P-4m2", "lattice_lengths_A": [4.14, 4.14, 5.898], "face": "(001)", "cells_in_the_ending": 2, "outer_planes_before_relaxing": "In, As₂ at 1.6 Å, Al₂ at 2.9 Å", "on_the_relaxed_bare_face": "each element's outermost atom lies at a depth of 0.0 Å for In, 0.3 Å for As and 1.7 Å for Al", "hse06_gap_eV": 1.4, "r2scan_rvv10_gap_without_spin_orbit_coupling_eV": 1.22, "spin_orbit_coupling_included": true, "bare_ionisation_energy_eV": 4.9, "bare_electron_affinity_eV": 3.5}, "film": {"formula": "PrCd", "space_group": "Pm-3m", "lattice_lengths_A": [3.85, 3.85, 3.85], "face": "(100)", "cells_in_the_ending": 1, "outer_planes_before_relaxing": "Pr, Cd at 1.9 Å", "on_the_relaxed_bare_face": "each element's outermost atom lies at a depth of 0.0 Å for Pr and 1.7 Å for Cd", "note": "The lattice lengths are the unstrained crystal's, and the bare levels the strained film's.", "bare_work_function_eV": 2.8}, "fit": "9 cells of PrCd(100) on 8 of AlInAs₂(001), with [001] along [110], in 137.1 Å² and 182 atoms; the film is strained by +1.4% and +1.4% in the plane and −2.8% along its normal", "values": {"electron_barrier_eV": 0.31, "hole_barrier_eV": 1.08, "work_of_separation_J_per_m2": 2.22, "shortest_distance_across_A": 2.8, "interface_dipole_eV": -1.01}, "standard_errors": {}, "definitions": {"electron_barrier_eV": "The substrate's conduction edge less the Fermi level.", "hole_barrier_eV": "The Fermi level less the substrate's valence edge.", "work_of_separation_J_per_m2": "The energy to part the interface into two relaxed slabs, with the film still strained.", "shortest_distance_across_A": "The shortest distance between an atom of the substrate and one of the film.", "interface_dipole_eV": "How far joining raises the film's levels against the substrate's, from where a common vacuum level puts them."}, "search": ["the learned potential PET-MAD, with D3's dispersion, relaxed 32 placings of 2 pairs of endings, and has a work of separation of 2.20 J/m² for this one", "AlInAs₂(001) is made neutral by a partly filled outer plane, and ends, before relaxing and in 2 cells of its face, in In, As₂ at 1.6 Å, Al₂ at 2.9 Å", "PrCd ends, before relaxing and in one cell of its face, in Pr, Cd at 1.9 Å", "AlInAs₂'s indices are on its ordered cell's axes, and its (001) is the (100) face of its parent zincblende", "the potential has no spin, and was given La in place of Pr"], "other_endings": ["in the same DFT with PrCd ending in Cd, Pr at 1.9 Å, which ranks 0.85 J/m² behind: electron barrier 0.79 eV, hole barrier 0.61 eV, dipole −0.31 eV and work of separation 1.40 J/m², with a bare work function of 3.98 eV for PrCd and Cd–As nearest across (its joined cell's furthest atom, of Cd, moved 1.98 Å; less sure, for a rearranged joined cell, a rearranged bare slab and a slab that may have changed form)"], "bonding": "shortest distance across 2.80 Å (Cd–In, the film's atom first); contacts within 1.17 times their covalent radii and 0.7 Å of both atoms' shortest: Cd–In 3.6 per nm² at 2.80–3.29 Å, Pr–As 16.8 per nm² at 2.89–3.51 Å, Pr–In 11.7 per nm² at 3.02–3.62 Å, Pr–Al 5.1 per nm² at 3.16–3.68 Å", "structure": {"cell_A": [[8.28, 8.28, 0.0], [-8.28, 8.28, 0.0], [0.0, 0.0, 46.08]], "symbols": "In As As Al Al As As In In As As Al Al As As In In As As Al Al As As In In As As Al Al As As In In As As Al Al As As In In As As Al Al As As In In As As Al Al As As In In As As Al Al As As In In As As Al Al As As In In As As Al Al As As In In As As Al Al As As In In As As Al Al As As In In As As Al Al As As In In As As Al Al As As In In As As Al Al As As In In As As Al Al As As In Cd Pr Cd Pr Cd Pr Cd Pr Cd Pr Cd Pr Cd Pr Cd Pr Cd Pr Cd Pr Cd Pr Cd Pr Cd Pr Cd Pr Cd Pr Cd Pr Cd Pr Cd Pr Cd Pr Cd Pr Cd Pr Cd Pr Cd Pr Cd Pr Cd Pr Cd Pr Cd Pr", "substrate_atoms": 128, "positions_from_the_learned_potential_A": [[-0.0, 0.01, 6.72], [0.0, 5.82, 6.92], [-0.0, 2.47, 6.92], [-6.21, 10.35, 8.35], [2.07, 6.21, 8.35], [2.09, 4.14, 9.72], [-2.09, 4.14, 9.73], [0.0, 0.0, 11.32], [0.0, 4.14, 11.32], [0.0, 6.21, 12.92], [0.0, 2.07, 12.92], [2.07, 2.07, 14.27], [2.07, 6.21, 14.27], [2.07, 4.14, 15.62], [-2.07, 4.14, 15.62], [0.0, 0.0, 17.22], [0.0, 4.14, 17.22], [0.0, 6.21, 18.82], [0.0, 2.07, 18.82], [2.07, 2.07, 20.17], [2.07, 6.21, 20.17], [2.07, 4.14, 21.52], [-2.07, 4.14, 21.52], [0.0, 0.0, 23.12], [0.0, 4.14, 23.12], [0.08, 6.22, 24.63], [-0.01, 2.06, 24.79], [2.03, 2.11, 26.22], [2.04, 6.26, 26.06], [1.93, 4.3, 27.51], [-2.37, 4.53, 27.2], [-0.59, 3.09, 28.42], [-4.14, 4.15, 6.72], [-4.14, 9.96, 6.92], [-4.14, 6.61, 6.92], [-2.07, 6.21, 8.35], [-2.07, 10.35, 8.35], [-2.05, 8.28, 9.72], [-6.23, 8.28, 9.73], [-4.14, 4.14, 11.32], [-4.14, 8.28, 11.32], [-4.14, 10.35, 12.92], [-4.14, 6.21, 12.92], [-2.07, 6.21, 14.27], [-2.07, 10.35, 14.27], [-2.07, 8.28, 15.62], [-6.21, 8.28, 15.62], [-4.14, 4.14, 17.22], [-4.14, 8.28, 17.22], [-4.14, 10.35, 18.82], [-4.14, 6.21, 18.82], [-2.07, 6.21, 20.17], [-2.07, 10.35, 20.17], [-2.07, 8.28, 21.52], [-6.21, 8.28, 21.52], [-4.14, 4.14, 23.12], [-4.14, 8.28, 23.12], [-4.22, 10.35, 24.74], [-4.24, 6.27, 24.73], [-2.02, 6.43, 25.77], [-2.09, 10.29, 25.9], [-1.71, 8.34, 27.34], [-6.12, 8.47, 27.85], [-3.54, 6.7, 28.45], [4.14, 4.15, 6.72], [4.14, 9.96, 6.92], [4.14, 6.61, 6.92], [-2.07, 14.49, 8.35], [6.21, 10.35, 8.35], [6.23, 8.28, 9.72], [2.05, 8.28, 9.73], [4.14, 4.14, 11.32], [4.14, 8.28, 11.32], [4.14, 10.35, 12.92], [4.14, 6.21, 12.92], [6.21, 6.21, 14.27], [6.21, 10.35, 14.27], [6.21, 8.28, 15.62], [2.07, 8.28, 15.62], [4.14, 4.14, 17.22], [4.14, 8.28, 17.22], [4.14, 10.35, 18.82], [4.14, 6.21, 18.82], [6.21, 6.21, 20.17], [6.21, 10.35, 20.17], [6.21, 8.28, 21.52], [2.07, 8.28, 21.52], [4.14, 4.14, 23.12], [4.14, 8.28, 23.12], [4.22, 10.34, 24.77], [4.07, 6.18, 24.69], [-2.12, 14.11, 25.86], [6.23, 10.19, 26.26], [6.38, 7.75, 27.27], [2.04, 8.23, 27.59], [4.49, 9.15, 28.5], [-0.0, 8.29, 6.72], [0.0, 14.1, 6.92], [-0.0, 10.75, 6.92], [2.07, 10.35, 8.35], [2.07, 14.49, 8.35], [2.09, 12.42, 9.72], [-2.09, 12.42, 9.73], [0.0, 8.28, 11.32], [0.0, 12.42, 11.32], [0.0, 14.49, 12.92], [-0.0, 10.35, 12.92], [2.07, 10.35, 14.27], [-6.21, 6.21, 14.27], [2.07, 12.42, 15.62], [-2.07, 12.42, 15.62], [0.0, 8.28, 17.22], [0.0, 12.42, 17.22], [0.0, 14.49, 18.82], [-0.0, 10.35, 18.82], [2.07, 10.35, 20.17], [-6.21, 6.21, 20.17], [2.07, 12.42, 21.52], [-2.07, 12.42, 21.52], [0.0, 8.28, 23.12], [0.0, 12.42, 23.12], [0.06, 14.45, 24.76], [0.09, 10.36, 24.77], [2.21, 10.43, 26.14], [-6.22, 6.33, 26.29], [2.13, 12.5, 27.63], [-2.34, 12.13, 27.5], [-0.58, 13.76, 28.65], [-0.69, 14.36, 39.36], [4.83, 6.08, 37.53], [-0.69, 14.37, 35.57], [4.79, 6.29, 33.5], [-0.87, 14.04, 31.64], [4.21, 5.84, 28.93], [-6.21, 8.84, 39.36], [7.59, 8.84, 37.53], [-6.21, 8.85, 35.57], [7.64, 8.86, 33.59], [-6.1, 8.72, 32.09], [7.55, 8.54, 29.79], [-3.45, 11.6, 39.36], [2.07, 3.32, 37.53], [-3.45, 11.61, 35.57], [2.07, 3.35, 33.74], [-3.5, 11.99, 31.67], [2.09, 2.62, 29.92], [2.07, 11.6, 39.36], [-0.69, 11.6, 37.53], [2.07, 11.61, 35.57], [-0.83, 11.36, 33.43], [1.86, 11.67, 31.72], [0.13, 10.52, 28.71], [-3.45, 6.08, 39.36], [2.07, 14.36, 37.53], [-3.45, 6.09, 35.57], [2.03, 14.22, 33.7], [-3.16, 6.38, 31.53], [-6.19, 6.29, 30.01], [-0.69, 8.84, 39.36], [-3.45, 8.84, 37.53], [-0.69, 8.85, 35.57], [-3.41, 8.88, 33.65], [-0.92, 8.67, 31.48], [-3.37, 9.63, 29.57], [4.83, 8.84, 39.36], [2.07, 8.84, 37.53], [4.83, 8.85, 35.57], [2.06, 8.84, 33.73], [5.02, 9.05, 31.67], [2.12, 8.65, 30.66], [-0.69, 3.32, 39.36], [4.83, 11.6, 37.53], [-0.69, 3.33, 35.57], [4.82, 11.71, 33.53], [-0.74, 3.46, 31.52], [4.52, 12.01, 29.69], [2.07, 6.08, 39.36], [-0.69, 6.08, 37.53], [2.07, 6.09, 35.57], [-0.6, 6.11, 33.49], [2.06, 5.66, 31.56], [-0.13, 6.3, 28.95]], "relaxed_positions_A": [[-0.0, 0.01, 6.72], [0.0, 5.82, 6.92], [-0.0, 2.47, 6.92], [-6.21, 10.35, 8.35], [2.07, 6.21, 8.35], [2.09, 4.14, 9.72], [-2.09, 4.14, 9.73], [0.0, 0.0, 11.32], [0.0, 4.14, 11.32], [0.0, 6.21, 12.92], [0.0, 2.07, 12.92], [2.07, 2.07, 14.27], [2.07, 6.21, 14.27], [2.07, 4.14, 15.62], [-2.07, 4.14, 15.62], [0.0, 0.0, 17.22], [0.0, 4.14, 17.22], [0.0, 6.21, 18.82], [0.0, 2.07, 18.82], [2.07, 2.07, 20.17], [2.07, 6.21, 20.17], [2.07, 4.14, 21.52], [-2.07, 4.14, 21.52], [0.0, 0.0, 23.12], [0.0, 4.14, 23.12], [0.07, 6.23, 24.62], [-0.02, 2.06, 24.77], [1.99, 2.08, 26.24], [2.07, 6.25, 26.0], [1.96, 4.31, 27.46], [-2.3, 4.47, 27.2], [-0.51, 3.06, 28.43], [-4.14, 4.15, 6.72], [-4.14, 9.96, 6.92], [-4.14, 6.61, 6.92], [-2.07, 6.21, 8.35], [-2.07, 10.35, 8.35], [-2.05, 8.28, 9.72], [-6.23, 8.28, 9.73], [-4.14, 4.14, 11.32], [-4.14, 8.28, 11.32], [-4.14, 10.35, 12.92], [-4.14, 6.21, 12.92], [-2.07, 6.21, 14.27], [-2.07, 10.35, 14.27], [-2.07, 8.28, 15.62], [-6.21, 8.28, 15.62], [-4.14, 4.14, 17.22], [-4.14, 8.28, 17.22], [-4.14, 10.35, 18.82], [-4.14, 6.21, 18.82], [-2.07, 6.21, 20.17], [-2.07, 10.35, 20.17], [-2.07, 8.28, 21.52], [-6.21, 8.28, 21.52], [-4.14, 4.14, 23.12], [-4.14, 8.28, 23.12], [-4.28, 10.34, 24.71], [-4.2, 6.25, 24.72], [-2.01, 6.4, 25.82], [-2.19, 10.33, 25.93], [-1.81, 8.33, 27.34], [-6.2, 8.41, 27.88], [-3.73, 6.81, 28.55], [4.14, 4.15, 6.72], [4.14, 9.96, 6.92], [4.14, 6.61, 6.92], [-2.07, 14.49, 8.35], [6.21, 10.35, 8.35], [6.23, 8.28, 9.72], [2.05, 8.28, 9.73], [4.14, 4.14, 11.32], [4.14, 8.28, 11.32], [4.14, 10.35, 12.92], [4.14, 6.21, 12.92], [6.21, 6.21, 14.27], [6.21, 10.35, 14.27], [6.21, 8.28, 15.62], [2.07, 8.28, 15.62], [4.14, 4.14, 17.22], [4.14, 8.28, 17.22], [4.14, 10.35, 18.82], [4.14, 6.21, 18.82], [6.21, 6.21, 20.17], [6.21, 10.35, 20.17], [6.21, 8.28, 21.52], [2.07, 8.28, 21.52], [4.14, 4.14, 23.12], [4.14, 8.28, 23.12], [4.23, 10.34, 24.72], [4.17, 6.18, 24.71], [-2.01, 14.16, 26.0], [6.23, 10.24, 26.22], [6.39, 7.93, 27.26], [2.03, 8.21, 27.55], [4.46, 9.27, 28.5], [-0.0, 8.29, 6.72], [0.0, 14.1, 6.92], [-0.0, 10.75, 6.92], [2.07, 10.35, 8.35], [2.07, 14.49, 8.35], [2.09, 12.42, 9.72], [-2.09, 12.42, 9.73], [0.0, 8.28, 11.32], [0.0, 12.42, 11.32], [0.0, 14.49, 12.92], [0.0, 10.35, 12.92], [2.07, 10.35, 14.27], [-6.21, 6.21, 14.27], [2.07, 12.42, 15.62], [-2.07, 12.42, 15.62], [0.0, 8.28, 17.22], [0.0, 12.42, 17.22], [0.0, 14.49, 18.82], [0.0, 10.35, 18.82], [2.07, 10.35, 20.17], [-6.21, 6.21, 20.17], [2.07, 12.42, 21.52], [-2.07, 12.42, 21.52], [0.0, 8.28, 23.12], [0.0, 12.42, 23.12], [0.09, 14.47, 24.74], [0.03, 10.36, 24.78], [2.23, 10.4, 26.08], [-6.19, 6.27, 26.25], [2.29, 12.44, 27.53], [-2.29, 12.18, 27.53], [-1.27, 12.89, 30.28], [-0.66, 14.5, 39.25], [4.86, 6.22, 37.43], [-0.66, 14.51, 35.47], [4.8, 6.38, 33.48], [-0.52, 14.69, 32.28], [4.23, 5.95, 28.76], [-6.18, 8.98, 39.25], [7.62, 8.98, 37.43], [-6.18, 8.99, 35.47], [7.69, 9.19, 33.65], [-6.16, 8.68, 31.95], [7.48, 8.56, 29.87], [-3.42, 11.74, 39.25], [2.1, 3.46, 37.43], [-3.42, 11.75, 35.47], [2.07, 3.41, 33.71], [-3.68, 12.04, 31.77], [2.08, 2.82, 29.97], [2.1, 11.74, 39.25], [-0.66, 11.74, 37.43], [2.1, 11.75, 35.47], [-0.74, 11.52, 33.3], [2.06, 11.66, 31.75], [0.15, 10.63, 28.45], [-3.42, 6.22, 39.25], [2.1, 14.5, 37.43], [-3.42, 6.23, 35.47], [2.21, 14.38, 33.72], [-3.38, 6.55, 31.55], [-6.55, 6.02, 29.8], [-0.66, 8.98, 39.25], [-3.42, 8.98, 37.43], [-0.66, 8.99, 35.47], [-3.45, 9.05, 33.61], [-0.82, 8.75, 31.47], [-3.16, 9.82, 29.62], [4.86, 8.98, 39.25], [2.1, 8.98, 37.43], [4.86, 8.99, 35.47], [2.06, 8.97, 33.7], [5.0, 9.18, 31.75], [2.17, 8.63, 30.58], [-0.66, 3.46, 39.25], [4.86, 11.74, 37.43], [-0.66, 3.47, 35.47], [4.88, 11.84, 33.55], [-0.73, 3.57, 31.46], [4.6, 12.08, 29.7], [2.1, 6.22, 39.25], [-0.66, 6.22, 37.43], [2.1, 6.23, 35.47], [-0.66, 6.2, 33.39], [2.07, 5.73, 31.54], [-0.16, 6.33, 28.93]], "largest_force_eV_per_A": 0.018}, "notes_on_the_results": {"known_limit": "Against measurements of liquid metals on crystals with a gap, this method's works of separation did worse than predicting no change. They are those of ideal, clean faces, and can be many times the measured ones, above all on diamond, SiC and nitrides. ", "warnings": ["AlInAs₂'s bare levels, and so the dipole, are those of its partly filled plane, and may be far from a real surface's. So may the line-up, where the crystals hardly bond.", "The joined cell has rearranged, moving an atom of In in AlInAs₂ by 1.9 Å and an atom of Pr in PrCd by 1.9 Å, and another search could end elsewhere.", "The crystals have begun to react or mix, and the values include that. These atoms have lost at least half of their shortest bonds to their own crystal, and are bonded to the other: 1 In of AlInAs₂ (from As to Cd).", "Alone, the slab of AlInAs₂ has rearranged, moving an atom of In by 1.2 Å. Its bare levels are that slab's, and the work is measured against it.", "In the joined cell, through much of the slab of PrCd, some distances between neighbours have changed by about 0.4 Å beyond any strain, so it may no longer have the structure that is named."]}, "run_times": ["structure search with the learned potential PET-MAD and D3 (182 atoms): 393 s on 16 vCPUs (AMD EPYC).", "r²SCAN+rVV10 potentials and edges of a bulk crystal in our DFT code (4 atoms): 4 s on 16 vCPUs (AMD EPYC).", "HSE06 band edges of a bulk crystal in our DFT code (4 atoms): 7 s on 16 vCPUs (AMD EPYC).", "r²SCAN+rVV10 relaxation of a slab in our DFT code, 2 runs (128 to 182 atoms): 374 to 3,826 s each on 16 vCPUs (Intel Xeon).", "r²SCAN+rVV10 single point of a slab in our DFT code (182 atoms): 395 s on 60 vCPUs (AMD EPYC).", "r²SCAN+rVV10 single point of a slab in our DFT code (128 atoms): 407 s on 16 vCPUs (Intel Xeon).", "r²SCAN+rVV10 relaxation of a slab in our DFT code, 4 runs (54 to 182 atoms): 747 to 13,675 s each on 16 vCPUs (Intel Xeon).", "r²SCAN+rVV10 single point of a slab in our DFT code, 2 runs (54 atoms): 537 to 680 s each on 16 vCPUs (Intel Xeon).", "r²SCAN+rVV10 single point of a slab in our DFT code (182 atoms): 8,622 s on 60 vCPUs (Intel Xeon)."]}